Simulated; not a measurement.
{"reaction": "MoO2Br2 + HCOOH → MoO2(HCOO)Br + HBr", "what": "Protolysis in the gas: the HCOO of HCOOH takes the place of Br on Mo, and that leaves with its H.", "abbreviations": {"HCOO": "formate"}, "about": "One reaction of two uncharged molecules in the gas. The first is a precursor for atomic layer or chemical vapour deposition, a fragment of one or the product of its earlier exchanges, and the other a co-reactant, etchant, by-product or radical that it may meet. Such reactions run where doses overlap, and are only analogues of those on a surface. The reaction was listed by rule, so the same pair may react faster in another way, and its molecules may never have been made. Each is taken as a monomer, though some, such as BH3 and many of Al's, dimerise. Formulas show which atoms are joined, and no multiple bonds.", "method": {"program": "PySCF 2.15.1, in Gaussian basis sets with density fitting. Elements beyond Kr have scalar-relativistic core potentials, and lighter ones no relativity.", "search": "The learned potential OrbMol-v2 searched each molecule's shapes, conformers and spins. It sought the path from random guesses with the bonds half made, and by drawing the free molecules together, and followed each saddle down on both sides. Isomers of one complex are taken to interconvert freely.", "structures": "The lowest few forms of each molecule and the lowest path's saddles were relaxed in ωB97X-D3(BJ), in def2-TZVP with def2-SVP on C and H. So were that path's intermediates, and the reactants' complex and the deepest one where the potential binds them by over 34 kJ/mol, in one whole spin. That functional also gave the harmonic vibrations (by finite differences), the dipoles, the Mayer bond orders and the Hirshfeld charges, whose free atoms are spherical, spin-restricted Hartree–Fock ones.", "energies": "Single points on those structures in def2-TZVPD, with no counterpoise correction. ωB97M-V is the main method, and each molecule has the spin that is lowest in it. Open shells are unrestricted, and so is a singlet saddle, pair's complex or molecule with a partly filled d shell, where ωB97X-D3(BJ) finds that lower. Those states were tested for stability only in that functional, from which the others start. The d⁰ molecules of Cr, Ru and Os were tested too, unless a doubt says otherwise, but are taken as open shells only where all four functionals prefer that by 8 kJ/mol or more, since exact exchange favours it. Other singlet molecules are restricted and untested. r²SCAN has no exact exchange, and usually puts barriers too low. Spin–orbit coupling is left out, but for the levels of free O, OH and halogen atoms, which are from separate first-order PBE0 runs in our DFT code.", "CCSD(T)": "On restricted Hartree–Fock orbitals with a frozen core, in def2-TZVPP, plus MP2's change on going to def2-QZVPP. It isn't extrapolated to a complete basis. Transition metals' outer s and p shells, and the d shells of Ga to Br and In to I, are correlated in these valence bases with no counterpoise correction, which overbinds their saddles and complexes (by up to 26 kJ/mol, or 39%, in a few tests in MP2).", "thermal_terms": "Ideal gases at 1 bar, of rigid rotors with unscaled harmonic vibrations, each in one conformer. The entropy of modes under about 100 cm⁻¹ is damped by Grimme's formula. All the methods share these terms.", "rates": "Transition-state theory from the free reactants over each saddle, with Eckart's tunnelling. That is in series with their meeting, as hard spheres 5 Å across, and with the products' parting, by detailed balance with such a meeting (or for a single product, with its falling apart at kT/h). They're forward rates, in the limit of high pressure, with any complex in a steady state. An error of 10 kJ/mol changes one eightfold at 300 °C. The shared entropies' error can be tenfold too, and isn't in the spread."}, "known_errors": ["Against measurements on small molecules, ωB97M-V missed three of our five marks. Its reaction enthalpies are off by 7 kJ/mol on average (8%) in 27 cases with no transition metal, which passed, and by 20 (24%) in 14 with one, which missed. Its 16 rates of abstraction are off threefold on average, which passed. Its 12 other rates are off twentyfold, and their changes between like cases by 106%, which missed. The worst are its only two of transition metals: Ti(NMe2)4 with NH3 is ten million times too slow, for no known reason, and Fe(CO)4 with H2, which changes spin, 20,000 times too fast. Its 20 activation energies are off by 7 kJ/mol (42%), which missed. In that order CCSD(T), which lacks that Ti case, is off by 6%, 16%, elevenfold, eightfold and 21%. Four more cases have no calculated rate. Nearly all the rates are of silanes and germanes, and none is of Mo, W, Ru, Rh or Ir, nor of an exchange between centres, a silylation, an addition to an oxo or a transfer of O.", "In 47 random cases with a rate, most of them small, a separate search from other random starts gave one over ten times higher in 1 (2%), by 300,000 times, and over ten times lower in 2.", "DFT refines only the potential's lowest saddle for a stage, unless that fails. "], "molecules": {"MoO2Br2": {"spin": "singlet", "reacting_bonds": ["Mo–Br 2.38 Å, order 1.03"], "charges_e": ["Mo +0.83"], "dipole_D": 1.25, "symmetry_number": 2}, "HCOOH": {"spin": "singlet", "reacting_bonds": ["H–O 0.97 Å, order 0.95"], "dipole_D": 1.52, "symmetry_number": 1}, "MoO2(HCOO)Br": {"spin": "singlet", "reacting_bonds": ["Mo–O 2.14 Å, order 0.49; summed over that group's 2 donor atoms, 0.98"], "charges_e": ["Mo +0.91"], "dipole_D": 3.49, "symmetry_number": 1}, "HBr": {"spin": "singlet", "reacting_bonds": ["H–Br 1.42 Å, order 0.99"], "dipole_D": 0.95, "symmetry_number": 1}}, "reaction_enthalpy_at_298_K_kJ_mol": {"ωB97M-V": 23.5, "PW6B95-D3(BJ)": 33.1, "PBE0-D3(BJ)": 36.4, "r²SCAN-D4": 27.5, "CCSD(T)": 23.6, "range": "12.9 kJ/mol, 45% of their mean size", "signs": "agree"}, "of_which_zero_point_kJ_mol": -11.9, "reaction_entropy_at_298_K_J_mol_K": -23.2, "ωB97M-V_reaction_free_energy_at_1_bar_kJ_mol": {"100 °C": 32.3, "200 °C": 34.6, "300 °C": 36.8, "400 °C": 38.8}, "paths": [{"whole_spin": "singlet", "tries": 192, "path": "The lowest found. A lower one may exist.", "stages": [{"saddle_between": "the reactants' complex and the products' complex, by descents in DFT", "imaginary_mode_cm-1": "93i", "enthalpy_over_the_free_reactants_at_298_K_kJ_mol": {"ωB97M-V": 34.2, "PW6B95-D3(BJ)": 39.5, "PBE0-D3(BJ)": 35.0, "r²SCAN-D4": 28.9, "CCSD(T)": 35.0, "range": "10.6 kJ/mol, 31% of their mean size", "signs": "agree"}, "of_which_zero_point_kJ_mol": -8.4, "entropy_at_298_K_J_mol_K": -170.6, "parting": ["Mo–Br 2.97 Å, order 0.38", "H–O 1.57 Å, order 0.15"], "forming": ["Mo–O 1.97 Å, order 0.57; summed over that group's 2 donor atoms, 0.59", "H–Br 1.49 Å, order 0.80"], "charge_on_the_first_reactants_atoms_e": 0.07, "structure_Å": "Mo 0.00 0.00 0.00; Br -2.60 -1.29 -0.62; Br -1.45 1.18 1.53; O 0.40 -1.50 0.58; O 1.38 0.90 0.20; O -0.02 0.05 -1.96; C -0.18 -0.78 -2.97; H 0.25 -0.40 -3.91; O -0.75 -1.86 -2.92; H -1.79 -1.84 -1.74"}], "lowest_complexes_found": [{"what": "the reactants' complex", "enthalpy_over_the_free_reactants_at_298_K_kJ_mol": {"ωB97M-V": -45.5, "PW6B95-D3(BJ)": -42.6, "PBE0-D3(BJ)": -43.7, "r²SCAN-D4": -47.0, "range": "4.4 kJ/mol, 10% of their mean size", "signs": "agree"}, "entropy_at_298_K_J_mol_K": -165.7, "parting": ["Mo–Br 2.41 Å, order 1.04", "H–O 0.99 Å, order 0.92"], "forming": ["Mo–O 2.46 Å, order 0.23", "H–Br 4.15 Å, order 0.00"], "charge_on_the_first_reactants_atoms_e": -0.09}]}], "rates": {"°C": [100, 200, 300, 400], "log10_rate_constant_cm3_per_molecule_and_s": {"ωB97M-V": [-20.2, -19.0, -18.2, -17.6], "PW6B95-D3(BJ)": [-20.9, -19.6, -18.7, -18.0], "PBE0-D3(BJ)": [-20.3, -19.1, -18.3, -17.7], "r²SCAN-D4": [-19.4, -18.4, -17.7, -17.2], "CCSD(T)": [-20.3, -19.1, -18.3, -17.7], "range": [1.5, 1.2, 1.0, 0.8]}, "ωB97M-V_log10_chance_per_collision": [-10.7, -9.6, -8.9, -8.3], "ωB97M-V_limited_at_300_°C_by": "a saddle", "ωB97M-V_tunnelling_factor_at_the_highest_saddle": [1.0, 1.0, 1.0, 1.0]}, "run_times": ["search over shapes, conformers and spins, with the learned potential OrbMol-v2, 4 runs (2 to 8 atoms): 14 to 31 s each on 4 vCPUs (AMD EPYC).", "ωB97X-D3(BJ) relaxations and vibrations, and single points in four functionals, in PySCF, 2 runs (5 to 8 atoms): 280 to 783 s each on 8 vCPUs (AMD EPYC).", "ωB97X-D3(BJ) relaxations and vibrations, and single points in four functionals, in PySCF, 2 runs (2 to 5 atoms): 10 to 63 s each on 4 vCPUs (AMD EPYC).", "search for a reaction's path, with the learned potential OrbMol-v2, 2 runs (10 atoms): 366 to 540 s each on 16 vCPUs (AMD EPYC).", "ωB97X-D3(BJ) saddle search and vibrations, and single points in four functionals, in PySCF (10 atoms): 2,985 s on 8 vCPUs (AMD EPYC).", "ωB97X-D3(BJ) relaxation of a complex, its vibrations, and single points in four functionals, in PySCF (10 atoms): 1,298 s on 8 vCPUs (Intel Xeon).", "CCSD(T) in a triple-zeta basis, and MP2 in that and a quadruple-zeta one, in PySCF (10 atoms): 2,741 s on 32 vCPUs (AMD EPYC).", "CCSD(T) in a triple-zeta basis, and MP2 in that and a quadruple-zeta one, in PySCF (5 atoms): 796 s on 8 vCPUs (AMD EPYC).", "CCSD(T) in a triple-zeta basis, and MP2 in that and a quadruple-zeta one, in PySCF, 2 runs (2 to 5 atoms): 6 to 26 s each on 4 vCPUs (AMD EPYC).", "CCSD(T) in a triple-zeta basis, and MP2 in that and a quadruple-zeta one, in PySCF (8 atoms): 1,077 s on 16 vCPUs (AMD EPYC)."]}